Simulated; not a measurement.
{"series": "One layer of a semiconductor on one of CuInP₂S₆", "what_changes": "the semiconductor, and with it the polar layer's strain", "about": "These values are gathered from the members' own records, and the series may have further members that aren't given here. A pair of members is compared in the methods that have both. The methods disagree on it if two put it in opposite orders, each by more than any stated margin, and it's otherwise too close to tell if one is within that margin. Signs are counted likewise. A percentage is null where the mean size is within the margin. Agreement between methods doesn't show that they're right.", "quantities": [{"quantity": "the change in energy as the polar layer's dipole turns towards the semiconductor, in meV/Å²", "methods_and_checks": ["Plane-wave PAW DFT in VASP, for free-standing layers with static nuclei, each in its method's own structure. Any values in HSE06 or the RPA are instead single points on the r²SCAN+rVV10 structures. Each layer's type of structure is assumed, and it may never have been made in that form. These junctions weren't checked against measurements."], "members": [{"member": "GaS, with CuInP₂S₆ strained by +1.77%", "note": "Its own record lists a doubt.", "r²SCAN+rVV10": -1.73, "rev-vdW-DF2": -1.51, "optB86b-vdW": -1.48, "HSE06-D3(BJ)": -3.56}, {"member": "GaSe-type AlS, with CuInP₂S₆ strained by +1.22%", "note": "Its own record lists a doubt.", "r²SCAN+rVV10": -1.74, "rev-vdW-DF2": -1.38, "optB86b-vdW": -1.36, "HSE06-D3(BJ)": -3.29}, {"member": "H-MoTe₂, with CuInP₂S₆ strained by +0.63%", "r²SCAN+rVV10": -2.02, "rev-vdW-DF2": -1.49, "optB86b-vdW": -1.45}, {"member": "H-WTe₂, with CuInP₂S₆ strained by +0.76%", "note": "In rev-vdW-DF2 with spin–orbit coupling a gap is under 0.15 eV, or closed. So small a gap is rough, since the k-mesh and the smearing can move it by a few hundredths of an eV or more. Its own record lists a doubt.", "r²SCAN+rVV10": -1.93, "rev-vdW-DF2": -1.36, "optB86b-vdW": -1.34}, {"member": "HfS₂, with CuInP₂S₆ strained by +3.21%", "note": "Its own record lists a doubt.", "r²SCAN+rVV10": -2.12, "rev-vdW-DF2": -1.62, "optB86b-vdW": -1.6, "HSE06-D3(BJ)": -4.0}, {"member": "MoS₂, with CuInP₂S₆ strained by +4.2%", "note": "Its own record lists a doubt.", "r²SCAN+rVV10": -1.7, "rev-vdW-DF2": -1.53, "optB86b-vdW": -1.57, "HSE06-D3(BJ)": -3.83}, {"member": "PtS₂, with CuInP₂S₆ strained by +0.38%", "note": "Its own record lists a doubt.", "r²SCAN+rVV10": -2.36, "rev-vdW-DF2": -2.32, "optB86b-vdW": -2.17, "HSE06-D3(BJ)": -4.95}, {"member": "WS₂, with CuInP₂S₆ strained by +4.27%", "note": "Its own record lists a doubt.", "r²SCAN+rVV10": -1.64, "rev-vdW-DF2": -1.46, "optB86b-vdW": -1.5, "HSE06-D3(BJ)": -3.95}], "agreement": {"margin": 0.05, "all methods": {"on_each_member's_sign": {"agree": 8, "disagree": 0}, "on_each_pair's_order": {"agree": 13, "disagree": 7, "too_close_to_tell": 8}}, "rev-vdW-DF2 against r²SCAN+rVV10": {"on_each_member's_sign": {"agree": 8, "disagree": 0}, "on_each_pair's_order": {"agree": 16, "disagree": 4, "too_close_to_tell": 8}, "mean_difference": 0.321, "mean_absolute_difference_as_percent_of_the_mean_size": 16.9, "mean_absolute_difference_in_changes_between_members_as_percent_of_their_mean_size": 80.6}, "optB86b-vdW against r²SCAN+rVV10": {"on_each_member's_sign": {"agree": 8, "disagree": 0}, "on_each_pair's_order": {"agree": 15, "disagree": 5, "too_close_to_tell": 8}, "mean_difference": 0.346, "mean_absolute_difference_as_percent_of_the_mean_size": 18.2, "mean_absolute_difference_in_changes_between_members_as_percent_of_their_mean_size": 79.1}, "HSE06-D3(BJ) against r²SCAN+rVV10": {"on_each_member's_sign": {"agree": 6, "disagree": 0}, "on_each_pair's_order": {"agree": 8, "disagree": 3, "too_close_to_tell": 4}, "mean_difference": -2.05, "mean_absolute_difference_as_percent_of_the_mean_size": 108.9, "mean_absolute_difference_in_changes_between_members_as_percent_of_their_mean_size": 141.5}}}, {"quantity": "the change in the potential's step as the polar layer's dipole turns towards the semiconductor, in V", "methods_and_checks": ["Plane-wave PAW DFT in VASP, for free-standing layers with static nuclei, each in its method's own structure. Any values in HSE06 or the RPA are instead single points on the r²SCAN+rVV10 structures. Each layer's type of structure is assumed, and it may never have been made in that form. These junctions weren't checked against measurements."], "members": [{"member": "GaS, with CuInP₂S₆ strained by +1.77%", "note": "Its own record lists a doubt.", "r²SCAN+rVV10": 1.061, "rev-vdW-DF2": 0.903, "optB86b-vdW": 0.9, "HSE06-D3(BJ)": 1.087}, {"member": "GaSe-type AlS, with CuInP₂S₆ strained by +1.22%", "note": "Its own record lists a doubt.", "r²SCAN+rVV10": 1.056, "rev-vdW-DF2": 0.902, "optB86b-vdW": 0.897, "HSE06-D3(BJ)": 1.076}, {"member": "H-MoTe₂, with CuInP₂S₆ strained by +0.63%", "r²SCAN+rVV10": 1.071, "rev-vdW-DF2": 0.904, "optB86b-vdW": 0.901, "HSE06-D3(BJ)": 1.104}, {"member": "H-WTe₂, with CuInP₂S₆ strained by +0.76%", "note": "In rev-vdW-DF2 with spin–orbit coupling a gap is under 0.15 eV, or closed. So small a gap is rough, since the k-mesh and the smearing can move it by a few hundredths of an eV or more. Its own record lists a doubt.", "r²SCAN+rVV10": 1.06, "rev-vdW-DF2": 0.876, "optB86b-vdW": 0.874, "HSE06-D3(BJ)": 1.091}, {"member": "HfS₂, with CuInP₂S₆ strained by +3.21%", "note": "Its own record lists a doubt.", "r²SCAN+rVV10": 1.085, "rev-vdW-DF2": 0.906, "optB86b-vdW": 0.905, "HSE06-D3(BJ)": 1.131}, {"member": "MoS₂, with CuInP₂S₆ strained by +4.2%", "note": "Its own record lists a doubt.", "r²SCAN+rVV10": 0.982, "rev-vdW-DF2": 0.821, "optB86b-vdW": 0.827, "HSE06-D3(BJ)": 1.011}, {"member": "PtS₂, with CuInP₂S₆ strained by +0.38%", "note": "Its own record lists a doubt.", "r²SCAN+rVV10": 1.079, "rev-vdW-DF2": 1.106, "optB86b-vdW": 1.112, "HSE06-D3(BJ)": 1.139}, {"member": "WS₂, with CuInP₂S₆ strained by +4.27%", "note": "Its own record lists a doubt.", "r²SCAN+rVV10": 0.988, "rev-vdW-DF2": 0.824, "optB86b-vdW": 0.83, "HSE06-D3(BJ)": 1.016}], "agreement": {"margin": 0.01, "all methods": {"on_each_member's_sign": {"agree": 8, "disagree": 0}, "on_each_pair's_order": {"agree": 17, "disagree": 1, "too_close_to_tell": 10}}, "rev-vdW-DF2 against r²SCAN+rVV10": {"on_each_member's_sign": {"agree": 8, "disagree": 0}, "on_each_pair's_order": {"agree": 17, "disagree": 0, "too_close_to_tell": 11}, "mean_difference": -0.142, "mean_absolute_difference_as_percent_of_the_mean_size": 14.2, "mean_absolute_difference_in_changes_between_members_as_percent_of_their_mean_size": 133.6}, "optB86b-vdW against r²SCAN+rVV10": {"on_each_member's_sign": {"agree": 8, "disagree": 0}, "on_each_pair's_order": {"agree": 17, "disagree": 0, "too_close_to_tell": 11}, "mean_difference": -0.142, "mean_absolute_difference_as_percent_of_the_mean_size": 14.3, "mean_absolute_difference_in_changes_between_members_as_percent_of_their_mean_size": 138.8}, "HSE06-D3(BJ) against r²SCAN+rVV10": {"on_each_member's_sign": {"agree": 8, "disagree": 0}, "on_each_pair's_order": {"agree": 21, "disagree": 0, "too_close_to_tell": 7}, "mean_difference": 0.0341, "mean_absolute_difference_as_percent_of_the_mean_size": 3.3, "mean_absolute_difference_in_changes_between_members_as_percent_of_their_mean_size": 32.5}}}, {"quantity": "the rise of the mean electrostatic potential at the semiconductor's atoms against the polar layer's as the polar layer's dipole turns towards the semiconductor, in V", "methods_and_checks": ["Plane-wave PAW DFT in VASP, for free-standing layers with static nuclei, each in its method's own structure. Any values in HSE06 or the RPA are instead single points on the r²SCAN+rVV10 structures. Each layer's type of structure is assumed, and it may never have been made in that form. These junctions weren't checked against measurements."], "members": [{"member": "GaS, with CuInP₂S₆ strained by +1.77%", "note": "Its own record lists a doubt.", "r²SCAN+rVV10": 0.577, "rev-vdW-DF2": 0.491, "rev-vdW-DF2 with spin–orbit coupling": 0.49, "optB86b-vdW": 0.486, "HSE06": 0.592}, {"member": "GaSe-type AlS, with CuInP₂S₆ strained by +1.22%", "note": "Its own record lists a doubt.", "r²SCAN+rVV10": 0.572, "rev-vdW-DF2": 0.49, "rev-vdW-DF2 with spin–orbit coupling": 0.49, "optB86b-vdW": 0.485, "HSE06": 0.582}, {"member": "H-MoTe₂, with CuInP₂S₆ strained by +0.63%", "r²SCAN+rVV10": 0.589, "rev-vdW-DF2": 0.492, "rev-vdW-DF2 with spin–orbit coupling": 0.485, "optB86b-vdW": 0.489, "HSE06": 0.613}, {"member": "H-WTe₂, with CuInP₂S₆ strained by +0.76%", "note": "In rev-vdW-DF2 with spin–orbit coupling a gap is under 0.15 eV, or closed. So small a gap is rough, since the k-mesh and the smearing can move it by a few hundredths of an eV or more. Its own record lists a doubt.", "r²SCAN+rVV10": 0.578, "rev-vdW-DF2": 0.467, "rev-vdW-DF2 with spin–orbit coupling": 0.401, "optB86b-vdW": 0.463, "HSE06": 0.6}, {"member": "HfS₂, with CuInP₂S₆ strained by +3.21%", "note": "Its own record lists a doubt.", "r²SCAN+rVV10": 0.593, "rev-vdW-DF2": 0.491, "rev-vdW-DF2 with spin–orbit coupling": 0.49, "optB86b-vdW": 0.488, "HSE06": 0.628}, {"member": "MoS₂, with CuInP₂S₆ strained by +4.2%", "note": "Its own record lists a doubt.", "r²SCAN+rVV10": 0.481, "rev-vdW-DF2": 0.395, "rev-vdW-DF2 with spin–orbit coupling": 0.395, "optB86b-vdW": 0.399, "HSE06": 0.501}, {"member": "PtS₂, with CuInP₂S₆ strained by +0.38%", "note": "Its own record lists a doubt.", "r²SCAN+rVV10": 0.606, "rev-vdW-DF2": 0.718, "rev-vdW-DF2 with spin–orbit coupling": 0.721, "optB86b-vdW": 0.721, "HSE06": 0.655}, {"member": "WS₂, with CuInP₂S₆ strained by +4.27%", "note": "Its own record lists a doubt.", "r²SCAN+rVV10": 0.487, "rev-vdW-DF2": 0.397, "rev-vdW-DF2 with spin–orbit coupling": 0.395, "optB86b-vdW": 0.401, "HSE06": 0.504}], "agreement": {"margin": 0.01, "all methods": {"on_each_member's_sign": {"agree": 8, "disagree": 0}, "on_each_pair's_order": {"agree": 17, "disagree": 1, "too_close_to_tell": 10}}, "rev-vdW-DF2 against r²SCAN+rVV10": {"on_each_member's_sign": {"agree": 8, "disagree": 0}, "on_each_pair's_order": {"agree": 19, "disagree": 0, "too_close_to_tell": 9}, "mean_difference": -0.0677, "mean_absolute_difference_as_percent_of_the_mean_size": 17.1, "mean_absolute_difference_in_changes_between_members_as_percent_of_their_mean_size": 116.5}, "rev-vdW-DF2 with spin–orbit coupling against r²SCAN+rVV10": {"on_each_member's_sign": {"agree": 8, "disagree": 0}, "on_each_pair's_order": {"agree": 17, "disagree": 0, "too_close_to_tell": 11}, "mean_difference": -0.077, "mean_absolute_difference_as_percent_of_the_mean_size": 18.9, "mean_absolute_difference_in_changes_between_members_as_percent_of_their_mean_size": 151.7}, "optB86b-vdW against r²SCAN+rVV10": {"on_each_member's_sign": {"agree": 8, "disagree": 0}, "on_each_pair's_order": {"agree": 19, "disagree": 0, "too_close_to_tell": 9}, "mean_difference": -0.0689, "mean_absolute_difference_as_percent_of_the_mean_size": 17.4, "mean_absolute_difference_in_changes_between_members_as_percent_of_their_mean_size": 121.6}, "HSE06 against r²SCAN+rVV10": {"on_each_member's_sign": {"agree": 8, "disagree": 0}, "on_each_pair's_order": {"agree": 23, "disagree": 0, "too_close_to_tell": 5}, "mean_difference": 0.024, "mean_absolute_difference_as_percent_of_the_mean_size": 4.3, "mean_absolute_difference_in_changes_between_members_as_percent_of_their_mean_size": 27.2}}}, {"quantity": "the rise of the semiconductor's valence edge against the polar layer's as the polar layer's dipole turns towards the semiconductor, in eV", "methods_and_checks": ["Plane-wave PAW DFT in VASP, for free-standing layers with static nuclei, each in its method's own structure. Any values in HSE06 or the RPA are instead single points on the r²SCAN+rVV10 structures. Each layer's type of structure is assumed, and it may never have been made in that form. These junctions weren't checked against measurements."], "members": [{"member": "GaS, with CuInP₂S₆ strained by +1.77%", "note": "Its own record lists a doubt.", "HSE06": -0.531}, {"member": "GaSe-type AlS, with CuInP₂S₆ strained by +1.22%", "note": "Its own record lists a doubt.", "HSE06": -0.531}, {"member": "H-MoTe₂, with CuInP₂S₆ strained by +0.63%", "rev-vdW-DF2": -0.394, "rev-vdW-DF2 with spin–orbit coupling": -0.385, "optB86b-vdW": -0.393, "HSE06": -0.592}, {"member": "H-WTe₂, with CuInP₂S₆ strained by +0.76%", "note": "In rev-vdW-DF2 with spin–orbit coupling a gap is under 0.15 eV, or closed. So small a gap is rough, since the k-mesh and the smearing can move it by a few hundredths of an eV or more. Its own record lists a doubt.", "r²SCAN+rVV10": -0.493, "rev-vdW-DF2": -0.378, "rev-vdW-DF2 with spin–orbit coupling": -0.276, "optB86b-vdW": -0.376, "HSE06": -0.588}, {"member": "HfS₂, with CuInP₂S₆ strained by +3.21%", "note": "Its own record lists a doubt.", "rev-vdW-DF2": -0.444, "rev-vdW-DF2 with spin–orbit coupling": -0.441, "optB86b-vdW": -0.438, "HSE06": -0.601}, {"member": "MoS₂, with CuInP₂S₆ strained by +4.2%", "note": "Its own record lists a doubt.", "r²SCAN+rVV10": -0.446, "rev-vdW-DF2": -0.369, "rev-vdW-DF2 with spin–orbit coupling": -0.367, "optB86b-vdW": -0.371, "HSE06": -0.481}, {"member": "WS₂, with CuInP₂S₆ strained by +4.27%", "note": "Its own record lists a doubt.", "r²SCAN+rVV10": -0.453, "rev-vdW-DF2": -0.373, "rev-vdW-DF2 with spin–orbit coupling": -0.366, "optB86b-vdW": -0.376}], "agreement": {"margin": 0.02, "all methods": {"on_each_member's_sign": {"agree": 5, "disagree": 0}, "on_each_pair's_order": {"agree": 2, "disagree": 2, "too_close_to_tell": 6}}, "rev-vdW-DF2 against HSE06": {"on_each_member's_sign": {"agree": 4, "disagree": 0}, "on_each_pair's_order": {"agree": 2, "disagree": 0, "too_close_to_tell": 4}, "mean_difference": 0.169, "mean_absolute_difference_as_percent_of_the_mean_size": 29.9, "mean_absolute_difference_in_changes_between_members_as_percent_of_their_mean_size": 92.0}, "rev-vdW-DF2 with spin–orbit coupling against HSE06": {"on_each_member's_sign": {"agree": 4, "disagree": 0}, "on_each_pair's_order": {"agree": 1, "disagree": 1, "too_close_to_tell": 4}, "mean_difference": 0.198, "mean_absolute_difference_as_percent_of_the_mean_size": 35.1, "mean_absolute_difference_in_changes_between_members_as_percent_of_their_mean_size": 176.1}, "optB86b-vdW against HSE06": {"on_each_member's_sign": {"agree": 4, "disagree": 0}, "on_each_pair's_order": {"agree": 2, "disagree": 0, "too_close_to_tell": 4}, "mean_difference": 0.171, "mean_absolute_difference_as_percent_of_the_mean_size": 30.2, "mean_absolute_difference_in_changes_between_members_as_percent_of_their_mean_size": 94.0}, "r²SCAN+rVV10 against HSE06": {"on_each_member's_sign": {"agree": 2, "disagree": 0}, "on_each_pair's_order": {"agree": 1, "disagree": 0}, "mean_difference": 0.065, "mean_absolute_difference_as_percent_of_the_mean_size": 12.2, "mean_absolute_difference_in_changes_between_members_as_percent_of_their_mean_size": 56.1}}}, {"quantity": "the rise of the semiconductor's conduction edge against the polar layer's as the polar layer's dipole turns towards the semiconductor, in eV", "methods_and_checks": ["Plane-wave PAW DFT in VASP, for free-standing layers with static nuclei, each in its method's own structure. Any values in HSE06 or the RPA are instead single points on the r²SCAN+rVV10 structures. Each layer's type of structure is assumed, and it may never have been made in that form. These junctions weren't checked against measurements."], "members": [{"member": "GaS, with CuInP₂S₆ strained by +1.77%", "note": "Its own record lists a doubt.", "r²SCAN+rVV10": -0.656, "HSE06": -0.669}, {"member": "GaSe-type AlS, with CuInP₂S₆ strained by +1.22%", "note": "Its own record lists a doubt.", "r²SCAN+rVV10": -0.628, "rev-vdW-DF2": -0.576, "rev-vdW-DF2 with spin–orbit coupling": -0.575, "optB86b-vdW": -0.558, "HSE06": -0.677}, {"member": "H-MoTe₂, with CuInP₂S₆ strained by +0.63%", "r²SCAN+rVV10": -0.639, "rev-vdW-DF2": -0.552, "rev-vdW-DF2 with spin–orbit coupling": -0.542, "optB86b-vdW": -0.545, "HSE06": -0.666}, {"member": "H-WTe₂, with CuInP₂S₆ strained by +0.76%", "note": "In rev-vdW-DF2 with spin–orbit coupling a gap is under 0.15 eV, or closed. So small a gap is rough, since the k-mesh and the smearing can move it by a few hundredths of an eV or more. Its own record lists a doubt.", "r²SCAN+rVV10": -0.625, "rev-vdW-DF2": -0.517, "optB86b-vdW": -0.511, "HSE06": -0.652}, {"member": "HfS₂, with CuInP₂S₆ strained by +3.21%", "note": "Its own record lists a doubt.", "r²SCAN+rVV10": -0.603, "rev-vdW-DF2": -0.511, "rev-vdW-DF2 with spin–orbit coupling": -0.501, "optB86b-vdW": -0.505, "HSE06": -0.639}, {"member": "MoS₂, with CuInP₂S₆ strained by +4.2%", "note": "Its own record lists a doubt.", "r²SCAN+rVV10": -0.513, "rev-vdW-DF2": -0.45, "rev-vdW-DF2 with spin–orbit coupling": -0.449, "optB86b-vdW": -0.451, "HSE06": -0.535}, {"member": "PtS₂, with CuInP₂S₆ strained by +0.38%", "note": "Its own record lists a doubt.", "r²SCAN+rVV10": -0.693, "rev-vdW-DF2": -0.891, "rev-vdW-DF2 with spin–orbit coupling": -0.899, "optB86b-vdW": -0.888, "HSE06": -0.747}, {"member": "WS₂, with CuInP₂S₆ strained by +4.27%", "note": "Its own record lists a doubt.", "r²SCAN+rVV10": -0.518, "rev-vdW-DF2": -0.45, "optB86b-vdW": -0.451, "HSE06": -0.539}], "agreement": {"margin": 0.02, "all methods": {"on_each_member's_sign": {"agree": 8, "disagree": 0}, "on_each_pair's_order": {"agree": 20, "disagree": 0, "too_close_to_tell": 8}}, "HSE06 against r²SCAN+rVV10": {"on_each_member's_sign": {"agree": 8, "disagree": 0}, "on_each_pair's_order": {"agree": 20, "disagree": 0, "too_close_to_tell": 8}, "mean_difference": -0.0311, "mean_absolute_difference_as_percent_of_the_mean_size": 5.1, "mean_absolute_difference_in_changes_between_members_as_percent_of_their_mean_size": 22.8}, "rev-vdW-DF2 against r²SCAN+rVV10": {"on_each_member's_sign": {"agree": 7, "disagree": 0}, "on_each_pair's_order": {"agree": 16, "disagree": 0, "too_close_to_tell": 5}, "mean_difference": 0.0389, "mean_absolute_difference_as_percent_of_the_mean_size": 15.8, "mean_absolute_difference_in_changes_between_members_as_percent_of_their_mean_size": 126.6}, "optB86b-vdW against r²SCAN+rVV10": {"on_each_member's_sign": {"agree": 7, "disagree": 0}, "on_each_pair's_order": {"agree": 16, "disagree": 0, "too_close_to_tell": 5}, "mean_difference": 0.0443, "mean_absolute_difference_as_percent_of_the_mean_size": 16.6, "mean_absolute_difference_in_changes_between_members_as_percent_of_their_mean_size": 127.1}, "rev-vdW-DF2 with spin–orbit coupling against r²SCAN+rVV10": {"on_each_member's_sign": {"agree": 5, "disagree": 0}, "on_each_pair's_order": {"agree": 9, "disagree": 0, "too_close_to_tell": 1}, "mean_difference": 0.022, "mean_absolute_difference_as_percent_of_the_mean_size": 17.0, "mean_absolute_difference_in_changes_between_members_as_percent_of_their_mean_size": 166.7}}}, {"quantity": "the gap with the dipole towards the semiconductor, in eV", "methods_and_checks": ["Plane-wave PAW DFT in VASP, for free-standing layers with static nuclei, each in its method's own structure. Any values in HSE06 or the RPA are instead single points on the r²SCAN+rVV10 structures. Each layer's type of structure is assumed, and it may never have been made in that form. These junctions weren't checked against measurements."], "members": [{"member": "GaS, with CuInP₂S₆ strained by +1.77%", "note": "Its own record lists a doubt.", "r²SCAN+rVV10": 1.989, "rev-vdW-DF2": 1.488, "rev-vdW-DF2 with spin–orbit coupling": 1.476, "optB86b-vdW": 1.534, "HSE06": 2.691}, {"member": "GaSe-type AlS, with CuInP₂S₆ strained by +1.22%", "note": "Its own record lists a doubt.", "r²SCAN+rVV10": 1.991, "rev-vdW-DF2": 1.605, "rev-vdW-DF2 with spin–orbit coupling": 1.581, "optB86b-vdW": 1.632, "HSE06": 2.595}, {"member": "H-MoTe₂, with CuInP₂S₆ strained by +0.63%", "r²SCAN+rVV10": 1.191, "rev-vdW-DF2": 0.953, "rev-vdW-DF2 with spin–orbit coupling": 0.829, "optB86b-vdW": 0.965, "HSE06": 1.538}, {"member": "H-WTe₂, with CuInP₂S₆ strained by +0.76%", "note": "In rev-vdW-DF2 with spin–orbit coupling a gap is under 0.15 eV, or closed. So small a gap is rough, since the k-mesh and the smearing can move it by a few hundredths of an eV or more. Its own record lists a doubt.", "r²SCAN+rVV10": 1.059, "rev-vdW-DF2": 0.769, "rev-vdW-DF2 with spin–orbit coupling": 0.512, "optB86b-vdW": 0.776, "HSE06": 1.416}, {"member": "HfS₂, with CuInP₂S₆ strained by +3.21%", "note": "Its own record lists a doubt.", "r²SCAN+rVV10": 1.026, "rev-vdW-DF2": 0.802, "rev-vdW-DF2 with spin–orbit coupling": 0.787, "optB86b-vdW": 0.805, "HSE06": 1.629}, {"member": "MoS₂, with CuInP₂S₆ strained by +4.2%", "note": "Its own record lists a doubt.", "r²SCAN+rVV10": 1.571, "rev-vdW-DF2": 1.309, "rev-vdW-DF2 with spin–orbit coupling": 1.236, "optB86b-vdW": 1.326, "HSE06": 2.084}, {"member": "PtS₂, with CuInP₂S₆ strained by +0.38%", "note": "Its own record lists a doubt.", "r²SCAN+rVV10": 1.566, "rev-vdW-DF2": 1.27, "rev-vdW-DF2 with spin–orbit coupling": 1.223, "optB86b-vdW": 1.285, "HSE06": 2.247}, {"member": "WS₂, with CuInP₂S₆ strained by +4.27%", "note": "Its own record lists a doubt.", "r²SCAN+rVV10": 1.406, "rev-vdW-DF2": 1.1, "rev-vdW-DF2 with spin–orbit coupling": 0.891, "optB86b-vdW": 1.113, "HSE06": 1.859}], "agreement": {"margin": 0.02, "all methods": {"on_each_member's_sign": {"agree": 8, "disagree": 0}, "on_each_pair's_order": {"agree": 24, "disagree": 4}}, "rev-vdW-DF2 against r²SCAN+rVV10": {"on_each_member's_sign": {"agree": 8, "disagree": 0}, "on_each_pair's_order": {"agree": 25, "disagree": 1, "too_close_to_tell": 2}, "mean_difference": -0.313, "mean_absolute_difference_as_percent_of_the_mean_size": 21.2, "mean_absolute_difference_in_changes_between_members_as_percent_of_their_mean_size": 22.2}, "rev-vdW-DF2 with spin–orbit coupling against r²SCAN+rVV10": {"on_each_member's_sign": {"agree": 8, "disagree": 0}, "on_each_pair's_order": {"agree": 25, "disagree": 1, "too_close_to_tell": 2}, "mean_difference": -0.408, "mean_absolute_difference_as_percent_of_the_mean_size": 27.7, "mean_absolute_difference_in_changes_between_members_as_percent_of_their_mean_size": 28.4}, "optB86b-vdW against r²SCAN+rVV10": {"on_each_member's_sign": {"agree": 8, "disagree": 0}, "on_each_pair's_order": {"agree": 25, "disagree": 1, "too_close_to_tell": 2}, "mean_difference": -0.295, "mean_absolute_difference_as_percent_of_the_mean_size": 20.0, "mean_absolute_difference_in_changes_between_members_as_percent_of_their_mean_size": 19.3}, "HSE06 against r²SCAN+rVV10": {"on_each_member's_sign": {"agree": 8, "disagree": 0}, "on_each_pair's_order": {"agree": 24, "disagree": 2, "too_close_to_tell": 2}, "mean_difference": 0.532, "mean_absolute_difference_as_percent_of_the_mean_size": 36.1, "mean_absolute_difference_in_changes_between_members_as_percent_of_their_mean_size": 36.6}}}, {"quantity": "the gap with the dipole away from the semiconductor, in eV", "methods_and_checks": ["Plane-wave PAW DFT in VASP, for free-standing layers with static nuclei, each in its method's own structure. Any values in HSE06 or the RPA are instead single points on the r²SCAN+rVV10 structures. Each layer's type of structure is assumed, and it may never have been made in that form. These junctions weren't checked against measurements."], "members": [{"member": "GaS, with CuInP₂S₆ strained by +1.77%", "note": "Its own record lists a doubt.", "r²SCAN+rVV10": 1.725, "rev-vdW-DF2": 1.244, "rev-vdW-DF2 with spin–orbit coupling": 1.242, "optB86b-vdW": 1.305, "HSE06": 2.262}, {"member": "GaSe-type AlS, with CuInP₂S₆ strained by +1.22%", "note": "Its own record lists a doubt.", "r²SCAN+rVV10": 1.77, "rev-vdW-DF2": 1.377, "rev-vdW-DF2 with spin–orbit coupling": 1.377, "optB86b-vdW": 1.428, "HSE06": 2.326}, {"member": "H-MoTe₂, with CuInP₂S₆ strained by +0.63%", "r²SCAN+rVV10": 0.613, "rev-vdW-DF2": 0.407, "optB86b-vdW": 0.426, "HSE06": 0.964}, {"member": "H-WTe₂, with CuInP₂S₆ strained by +0.76%", "note": "In rev-vdW-DF2 with spin–orbit coupling a gap is under 0.15 eV, or closed. So small a gap is rough, since the k-mesh and the smearing can move it by a few hundredths of an eV or more. Its own record lists a doubt.", "r²SCAN+rVV10": 0.436, "HSE06": 0.765}, {"member": "HfS₂, with CuInP₂S₆ strained by +3.21%", "note": "Its own record lists a doubt.", "r²SCAN+rVV10": 1.552, "rev-vdW-DF2": 1.174, "rev-vdW-DF2 with spin–orbit coupling": 1.097, "optB86b-vdW": 1.173, "HSE06": 2.089}, {"member": "MoS₂, with CuInP₂S₆ strained by +4.2%", "note": "Its own record lists a doubt.", "r²SCAN+rVV10": 1.057, "rev-vdW-DF2": 0.859, "rev-vdW-DF2 with spin–orbit coupling": 0.787, "optB86b-vdW": 0.875, "HSE06": 1.547}, {"member": "PtS₂, with CuInP₂S₆ strained by +0.38%", "note": "Its own record lists a doubt.", "r²SCAN+rVV10": 1.934, "rev-vdW-DF2": 1.34, "rev-vdW-DF2 with spin–orbit coupling": 1.254, "optB86b-vdW": 1.378, "HSE06": 2.582}, {"member": "WS₂, with CuInP₂S₆ strained by +4.27%", "note": "Its own record lists a doubt.", "r²SCAN+rVV10": 0.888, "rev-vdW-DF2": 0.651, "rev-vdW-DF2 with spin–orbit coupling": 0.443, "optB86b-vdW": 0.662, "HSE06": 1.32}]}]}